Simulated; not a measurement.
{"material": "P4/mmm NbIr(110) on P6₃/mmc Li₃P(10-10)", "family": "metals on semiconductors and insulators", "design": {"substrate": "Li3P", "film": "NbIr", "fit": 1}, "method": "One abrupt interface between two stoichiometric slabs in vacuum, at 0 K, with the film strained to the substrate. Indices are on the axes of each space group's standard setting. Each crystal was relaxed beforehand in r²SCAN+rVV10 in VASP. The learned potential PET-MAD ranked its faces and endings, and with D3 chose the arrangement, and but for magnetic metals and some other magnets set the film's thinning and inner displacements and each slab's far face, which DFT holds as they are. r²SCAN+rVV10 in our DFT code (PAW, 480 eV, dipole correction) relaxed up to 6 Å on each side of the interface, and the same atoms of each slab alone, for up to three pairs of endings. The values are those of the pair with the highest work of separation less the cost of its two cuts, which is the potential's less what the bare slabs gain in DFT. Band edges are those of the unstrained bulk crystals in HSE06, plus any spin–orbit shift from r²SCAN in VASP, lined up by the atoms' potentials in each slab's middle, and followed to the interface along any field there.", "check_against_measurements": {"summary": "The barriers were compared with published measurements on 249 pairs, whatever face was measured and with a pair's two barriers related by its measured gap, and were 0.45 eV off for electrons and 0.53 for holes (root mean square), with the largest misses on wide gaps. Their differences between two substrates under one metal beat predicting none, though for electrons only narrowly without the gaps of over 5 eV, but those between two metals on one substrate didn't: they were 0.44 eV off against 0.38, though 70% of those measured at 0.2 eV or more had the right sign. The works were compared with those of 62 pairs, mostly from liquid drops on ceramics or glass and then raised by 28% (the median by which the solid metals' calculated surface energies exceed their liquids' measured surface tensions), and were 0.76 J/m² too high on average, most of all on nitrides, SiC and diamond, and their differences were worse than predicting none (1.04 against 0.54 J/m²). The dipole is unchecked. Where two metals' barriers were calculated to differ by 0.65 eV or more, the measured difference was typically a third of that, so a ranking of metals is the calculation's, and may not hold in real contacts. The 25 electron barriers that were calculated at 0.6 eV or less, with 1.5 eV or more for holes, were 0.5 eV too low on average. About a fifth of the library was added after this comparison: most of its magnets, ordered alloys and semimetals, every crystal of over 24 atoms, and those with Pr, Nd or a noble gas. Eleven electron barriers with those metals, seven of them Cr's, were then 0.77 eV off, or 0.43 without Cr on BN, which was 2.2 eV too low. Three more were stopped unfinished.", "properties": {"electron barrier": {"bar": "missed, with an error in a change of substrate of 0.63 eV, against a bar of 0.40 and 1.31 for predicting no change", "least_change_taken_as_resolved": "0.65 eV"}, "hole barrier": {"bar": "missed, with an error in a change of substrate of 0.80 eV, against a bar of 0.40 and 1.71 for predicting no change", "least_change_taken_as_resolved": "0.8 eV"}}, "failed": {"a barrier's change between two metals on one substrate": "an error of 0.44 eV, against a bar of 0.40 and 0.38 for predicting no change", "work of separation": "an error in a change of 1.04 J/m², against a bar of 0.45 and 0.54 for predicting no change"}}, "known_limit": "Against measurements of liquid metals on crystals with a gap, this method's works of separation did worse than predicting no change. They are those of ideal, clean faces, and can be many times the measured ones, above all on diamond, SiC and nitrides.", "warnings": ["Nothing tests how far the two crystals would react in time, or whether this interface could be grown. Other faces, endings or oxygen contents can give very different values."], "caution": "Some of these results are doubtful; see the notes after them.", "substrate": {"formula": "Li3P", "space_group": "P6_3/mmc", "lattice_lengths_A": [4.221, 4.221, 7.534], "face": "(10-10)", "cells_in_the_ending": 1, "outer_planes_before_relaxing": "Li, Li₂P at 1.2 Å, Li₂P at 2.4 Å (the cut goes through a plane of Li₂, and leaves it partly filled, with Li)", "on_the_relaxed_bare_face": "each element's outermost atom lies at a depth of 0.0 Å for Li and 1.2 Å for P", "hse06_gap_eV": 1.28, "r2scan_rvv10_gap_without_spin_orbit_coupling_eV": 1.05, "spin_orbit_coupling_included": false, "bare_ionisation_energy_eV": 3.39, "bare_electron_affinity_eV": 2.1}, "film": {"formula": "NbIr", "space_group": "P4/mmm", "lattice_lengths_A": [2.853, 2.853, 3.857], "face": "(110)", "cells_in_the_ending": 1, "outer_planes_before_relaxing": "NbIr, NbIr at 2.0 Å", "on_the_relaxed_bare_face": "each element's outermost atom lies at a depth of 0.0 Å for Nb and 0.3 Å for Ir", "note": "The lattice lengths are the unstrained crystal's, and the bare levels the strained film's.", "bare_work_function_eV": 4.49}, "fit": "2 cells of NbIr(110) on 1 of Li₃P(10-10), with [1-10] along [1-210], in 31.8 Å² and 80 atoms; the film is strained by +4.6% and −2.3% in the plane and −2.1% along its normal", "values": {"electron_barrier_eV": -0.25, "hole_barrier_eV": 1.53, "work_of_separation_J_per_m2": 1.8, "shortest_distance_across_A": 2.47, "interface_dipole_eV": 2.63}, "standard_errors": {"electron_barrier_eV": 0.25, "hole_barrier_eV": 0.25, "interface_dipole_eV": 0.25}, "definitions": {"electron_barrier_eV": "The substrate's conduction edge less the Fermi level.", "hole_barrier_eV": "The Fermi level less the substrate's valence edge.", "work_of_separation_J_per_m2": "The energy to part the interface into two relaxed slabs, with the film still strained.", "shortest_distance_across_A": "The shortest distance between an atom of the substrate and one of the film.", "interface_dipole_eV": "How far joining raises the film's levels against the substrate's, from where a common vacuum level puts them.", "standard_errors": "Rough allowances for tied endings, a field in a slab, charge in r²SCAN's bands or a semimetal's gap on the k-mesh. They aren't statistical, and leave out the method's own error."}, "search": ["the learned potential PET-MAD, with D3's dispersion, relaxed 32 placings, and has a work of separation of 2.31 J/m² for this one", "Li₃P ends, before relaxing and in one cell of its face, in Li, Li₂P at 1.2 Å, Li₂P at 2.4 Å (the cut goes through a plane of Li₂, and leaves it partly filled, with Li)", "NbIr ends, before relaxing and in one cell of its face, in NbIr, NbIr at 2.0 Å", "NbIr's (110) is (100) on the fcc-like axes that are often used for it"], "other_endings": [], "bonding": "shortest distance across 2.47 Å (Ir–Li, the film's atom first); contacts within 1.17 times their covalent radii and 0.7 Å of both atoms' shortest: Ir–Li 18.9 per nm² at 2.47–3.09 Å, Ir–P 6.3 per nm² at 2.49–2.56 Å, Nb–Li 18.9 per nm² at 2.51–3.16 Å, Nb–P 9.4 per nm² at 2.80–2.90 Å", "structure": {"cell_A": [[4.221, 0.0, 0.0], [0.0, 7.534, 0.0], [0.0, 0.0, 50.4]], "symbols": "Li Li Li P Li Li P Li Li Li Li P Li Li P Li Li Li Li P Li Li P Li Li Li Li P Li Li P Li Li Li Li P Li Li P Li Li Li Li P Li Li P Li Li Li Li P Li Li P Li Nb Ir Nb Ir Nb Ir Nb Ir Nb Ir Nb Ir Nb Ir Nb Ir Nb Ir Nb Ir Nb Ir Nb Ir", "substrate_atoms": 56, "positions_from_the_learned_potential_A": [[2.12, 5.65, 7.04], [4.22, 3.2, 8.3], [0.0, 0.56, 8.3], [0.01, 5.65, 8.25], [2.11, 4.41, 9.44], [2.11, 6.89, 9.44], [2.11, 1.88, 9.31], [0.0, 5.65, 10.66], [0.0, 1.88, 10.61], [2.11, 3.13, 11.85], [2.11, 0.63, 11.85], [2.11, 5.65, 11.87], [0.0, 4.4, 13.06], [0.0, 6.9, 13.06], [0.0, 1.88, 13.06], [2.11, 5.65, 14.28], [2.11, 1.88, 14.28], [4.22, 3.13, 15.5], [4.22, 0.63, 15.5], [4.22, 5.65, 15.5], [2.11, 4.4, 16.72], [2.11, 6.9, 16.72], [2.11, 1.88, 16.72], [0.0, 5.65, 17.93], [0.0, 1.88, 17.93], [2.11, 3.13, 19.15], [2.11, 0.63, 19.15], [2.11, 5.65, 19.15], [0.0, 4.4, 20.37], [0.0, 6.9, 20.37], [0.0, 1.88, 20.37], [2.11, 5.65, 21.59], [2.11, 1.88, 21.59], [4.22, 3.13, 22.81], [4.22, 0.63, 22.81], [4.22, 5.65, 22.81], [2.11, 4.4, 24.03], [2.11, 6.9, 24.03], [2.11, 1.88, 24.03], [0.0, 5.65, 25.25], [0.0, 1.88, 25.25], [2.11, 3.13, 26.46], [2.11, 0.63, 26.46], [2.11, 5.65, 26.46], [0.0, 4.41, 27.33], [4.22, 6.94, 27.79], [0.0, 1.88, 27.69], [2.11, 5.58, 28.85], [2.11, 1.73, 28.98], [4.22, 3.31, 29.52], [0.0, 0.7, 30.63], [4.22, 5.67, 30.28], [2.1, 4.64, 31.18], [2.11, 6.92, 31.14], [2.11, 1.98, 31.66], [4.22, 3.64, 31.72], [2.12, 2.14, 43.36], [4.22, 3.71, 43.24], [4.21, 1.83, 41.35], [2.11, 3.76, 41.33], [2.1, 1.9, 39.33], [4.21, 3.76, 39.33], [4.21, 1.89, 37.36], [2.1, 3.79, 37.36], [2.1, 1.9, 35.48], [4.22, 3.8, 35.27], [4.22, 1.77, 33.39], [2.11, 3.7, 33.44], [2.12, 5.91, 43.36], [4.22, 7.48, 43.24], [4.21, 5.6, 41.35], [2.11, 7.52, 41.33], [2.1, 5.67, 39.33], [4.21, 7.53, 39.33], [4.21, 5.63, 37.33], [2.1, 7.51, 37.36], [2.1, 5.63, 35.32], [4.22, 7.51, 35.34], [4.22, 5.79, 33.27], [2.1, 0.04, 33.47]], "relaxed_positions_A": [[2.12, 5.65, 7.04], [4.22, 3.2, 8.3], [0.0, 0.56, 8.3], [0.01, 5.65, 8.25], [2.11, 4.41, 9.44], [2.11, 6.89, 9.44], [2.11, 1.88, 9.31], [0.0, 5.65, 10.66], [0.0, 1.88, 10.61], [2.11, 3.13, 11.85], [2.11, 0.63, 11.85], [2.11, 5.65, 11.87], [0.0, 4.4, 13.06], [0.0, 6.9, 13.06], [0.0, 1.88, 13.06], [2.11, 5.65, 14.28], [2.11, 1.88, 14.28], [4.22, 3.13, 15.5], [4.22, 0.63, 15.5], [4.22, 5.65, 15.5], [2.11, 4.4, 16.72], [2.11, 6.9, 16.72], [2.11, 1.88, 16.72], [0.0, 5.65, 17.93], [0.0, 1.88, 17.93], [2.11, 3.13, 19.15], [2.11, 0.63, 19.15], [2.11, 5.65, 19.15], [0.0, 4.4, 20.37], [0.0, 6.9, 20.37], [0.0, 1.88, 20.37], [2.11, 5.65, 21.59], [2.11, 1.88, 21.59], [4.22, 3.13, 22.81], [4.22, 0.63, 22.81], [4.22, 5.65, 22.81], [2.11, 4.4, 24.03], [2.11, 6.9, 24.03], [2.11, 1.88, 24.03], [0.0, 5.65, 25.25], [0.0, 1.88, 25.25], [2.11, 3.13, 26.46], [2.11, 0.63, 26.46], [2.11, 5.65, 26.46], [-0.0, 4.42, 27.46], [4.22, 6.98, 27.92], [-0.0, 1.9, 27.62], [2.11, 5.44, 28.85], [2.11, 1.63, 29.04], [4.22, 3.07, 29.66], [-0.0, 0.56, 31.27], [4.22, 5.59, 30.29], [2.11, 4.51, 31.16], [2.11, 6.85, 31.05], [2.11, 1.98, 31.87], [4.22, 3.58, 31.83], [2.12, 2.18, 43.49], [4.22, 3.75, 43.37], [4.22, 1.87, 41.48], [2.11, 3.8, 41.46], [2.1, 1.94, 39.46], [4.21, 3.8, 39.46], [4.21, 1.92, 37.36], [2.1, 3.84, 37.46], [2.11, 1.92, 35.53], [4.22, 3.97, 35.42], [4.22, 1.9, 33.71], [2.11, 3.83, 33.54], [2.12, 5.95, 43.49], [4.22, 7.52, 43.37], [4.22, 5.64, 41.48], [2.11, 7.56, 41.46], [2.1, 5.71, 39.46], [4.21, 7.57, 39.46], [4.21, 5.69, 37.59], [2.1, 7.56, 37.46], [2.11, 5.68, 35.46], [4.22, 7.42, 35.42], [4.22, 5.84, 33.17], [2.11, -0.03, 33.45]], "largest_force_eV_per_A": 0.034}, "notes_on_the_results": {"warnings": ["Li₃P's bare levels, and so the dipole, are those of its partly filled plane, and may be far from a real surface's. So may the line-up, where the crystals hardly bond.", "The Fermi level has reached r²SCAN's own conduction band, whose carriers hold it back, so the barriers are less sure. The edges are read just behind the relaxed atoms.", "A negative barrier's size isn't reliable, since the edges were corrected after the charge had settled, and the k-mesh misses the band's extremum. It means that there is little or no barrier, and that the other is about the gap.", "The joined cell has rearranged, moving an atom of Li in Li₃P by 1.8 Å, and another search could end elsewhere."]}, "run_times": ["structure search with the learned potential PET-MAD and D3 (80 atoms): 127 s on 16 vCPUs (AMD EPYC).", "r²SCAN+rVV10 potentials and edges of a bulk crystal in our DFT code (8 atoms): 4 s on 16 vCPUs (AMD EPYC).", "HSE06 band edges of a bulk crystal in our DFT code (8 atoms): 5 s on 16 vCPUs (AMD EPYC).", "r²SCAN+rVV10 relaxation of a slab in our DFT code, 3 runs (24 to 80 atoms): 40 to 303 s each on 16 vCPUs (AMD EPYC, Intel Xeon).", "r²SCAN+rVV10 single point of a slab in our DFT code, 3 runs (24 to 80 atoms): 27 to 117 s each on 16 vCPUs (Intel Xeon)."]}